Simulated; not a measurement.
{"formula": "CaAl4S7", "space_group": "Pmn2_1", "property": "infrared spectrum", "method": {"name": "r²SCAN, from the harmonic vibrations at Γ and the Born charges", "program": "dft", "known_error": "In our tests of r²SCAN on 200 measured infrared and Raman lines of 41 crystals, half of the frequencies were within 1.6% and nine in ten within 7%, soft ones worst, but no intensity was compared with a measurement."}, "notes": ["By symmetry, the optical modes are 17A2, seen in Raman spectra alone; and 18A1 + 16B1 + 18B2, seen in both Raman and infrared spectra.", "Only a few kinds of bond are examined in naming a mode's motion, so it may also stretch others.", "The lines are at their harmonic, transverse frequencies. Stability away from Γ wasn't calculated. Intensities are areas, averaged over directions and for a mole of the formula as it's written. A relative one has the largest as 100, and is null where symmetry forbids the line. Brackets give the direction of the field that is absorbed. Only the main shares of the kinetic energy are given.", "The remaining notes are on the crystal's structure and ground state.", "The gap in r²SCAN is typically 20 to 30% too narrow, by our tests."], "caution": "Some of these results are doubtful; see the notes after them.", "structure": {"cell": {"a": 15.119, "b": 6.263, "c": 6.065}, "sites": [["Ca", "2a", 0, 0.0793, 0], ["Al", "4b", 0.1203, 0.6522, 0.2228], ["Al", "4b", 0.2493, 0.8352, 0.7341], ["S", "2a", 0, 0.812, 0.3603], ["S", "4b", 0.1184, 0.7286, 0.8612], ["S", "4b", 0.1191, 0.3064, 0.3114], ["S", "4b", 0.2448, 0.8176, 0.3543]], "relaxed_in": "r²SCAN", "starting_structure": "a guess, made by putting other elements into another crystal's structure, and relaxing or resizing it with learned potentials"}, "values": {"infrared_active_lines": 52, "strongest_line_cm-1": 448, "its_intensity_km_per_mol": 699, "total_intensity_km_per_mol": 5494, "highest_polar_longitudinal_frequency_cm-1": 544, "lines": [{"frequency_cm-1": 52, "symmetry": "A2", "relative_intensity": null, "raman_active": true, "kinetic_energy": "S 63%, Al 34%"}, {"frequency_cm-1": 59, "symmetry": "B1 (∥ a)", "relative_intensity": 0, "raman_active": true, "kinetic_energy": "S 64%, Al 30%"}, {"frequency_cm-1": 78, "symmetry": "B2 (∥ b)", "relative_intensity": 0, "raman_active": true, "kinetic_energy": "Ca 50%, S 42%"}, {"frequency_cm-1": 80, "symmetry": "A1 (∥ c)", "relative_intensity": 0, "raman_active": true, "kinetic_energy": "S 46%, Ca 37%, Al 17%"}, {"frequency_cm-1": 80, "symmetry": "A2", "relative_intensity": null, "raman_active": true, "kinetic_energy": "S 66%, Ca 18%, Al 16%"}, {"frequency_cm-1": 88, "symmetry": "A1 (∥ c)", "relative_intensity": 0, "raman_active": true, "kinetic_energy": "Ca 45%, S 40%, Al 15%"}, {"frequency_cm-1": 100, "symmetry": "B1 (∥ a)", "relative_intensity": 5, "raman_active": true, "kinetic_energy": "S 58%, Ca 28%"}, {"frequency_cm-1": 104, "symmetry": "B2 (∥ b)", "relative_intensity": 0, "raman_active": true, "kinetic_energy": "S 67%, Al 30%"}, {"frequency_cm-1": 114, "symmetry": "B2 (∥ b)", "relative_intensity": 3, "raman_active": true, "kinetic_energy": "Ca 40%, S 37%, Al 23%"}, {"frequency_cm-1": 117, "symmetry": "A2", "relative_intensity": null, "raman_active": true, "kinetic_energy": "S 73%, Al 27%"}, {"frequency_cm-1": 127, "symmetry": "A1 (∥ c)", "relative_intensity": 0, "raman_active": true, "kinetic_energy": "S 82%, Al 15%"}, {"frequency_cm-1": 135, "symmetry": "B2 (∥ b)", "relative_intensity": 0, "raman_active": true, "kinetic_energy": "S 72%"}, {"frequency_cm-1": 137, "symmetry": "A2", "relative_intensity": null, "raman_active": true, "kinetic_energy": "S 85%"}, {"frequency_cm-1": 138, "symmetry": "B1 (∥ a)", "relative_intensity": 0, "raman_active": true, "kinetic_energy": "S 63%, Al 35%"}, {"frequency_cm-1": 147, "symmetry": "B2 (∥ b)", "relative_intensity": 1, "raman_active": true, "kinetic_energy": "S 65%, Ca 23%"}, {"frequency_cm-1": 150, "symmetry": "A2", "relative_intensity": null, "raman_active": true, "kinetic_energy": "Ca 34%, Al 34%, S 32%"}, {"frequency_cm-1": 150, "symmetry": "B1 (∥ a)", "relative_intensity": 25, "raman_active": true, "kinetic_energy": "S 52%, Ca 42%"}, {"frequency_cm-1": 151, "symmetry": "A1 (∥ c)", "relative_intensity": 0, "raman_active": true, "kinetic_energy": "S 72%, Ca 17%"}, {"frequency_cm-1": 162, "symmetry": "A2", "relative_intensity": null, "raman_active": true, "kinetic_energy": "S 47%, Ca 28%, Al 25%"}, {"frequency_cm-1": 162, "symmetry": "A1 (∥ c)", "relative_intensity": 6, "raman_active": true, "kinetic_energy": "S 54%, Ca 24%, Al 22%"}, {"frequency_cm-1": 167, "symmetry": "A1 (∥ c)", "relative_intensity": 1, "raman_active": true, "kinetic_energy": "S 60%, Al 29%"}, {"frequency_cm-1": 168, "symmetry": "B1 (∥ a)", "relative_intensity": 2, "raman_active": true, "kinetic_energy": "S 86%"}, {"frequency_cm-1": 176, "symmetry": "B2 (∥ b)", "relative_intensity": 10, "raman_active": true, "kinetic_energy": "S 76%"}, {"frequency_cm-1": 183, "symmetry": "A1 (∥ c)", "relative_intensity": 5, "raman_active": true, "kinetic_energy": "S 66%, Ca 21%"}, {"frequency_cm-1": 184, "symmetry": "A2", "relative_intensity": null, "raman_active": true, "kinetic_energy": "S 69%, Al 21%"}, {"frequency_cm-1": 191, "symmetry": "B1 (∥ a)", "relative_intensity": 6, "raman_active": true, "kinetic_energy": "S 55%, Al 39%"}, {"frequency_cm-1": 191, "symmetry": "B2 (∥ b)", "relative_intensity": 2, "raman_active": true, "kinetic_energy": "S 76%, Al 15%"}, {"frequency_cm-1": 194, "symmetry": "A2", "relative_intensity": null, "raman_active": true, "kinetic_energy": "S 53%, Al 46%"}, {"frequency_cm-1": 197, "symmetry": "A1 (∥ c)", "relative_intensity": 11, "raman_active": true, "kinetic_energy": "S 59%, Al 39%"}, {"frequency_cm-1": 209, "symmetry": "B1 (∥ a)", "relative_intensity": 6, "raman_active": true, "kinetic_energy": "S 66%, Al 34%"}, {"frequency_cm-1": 218, "symmetry": "B2 (∥ b)", "relative_intensity": 17, "raman_active": true, "kinetic_energy": "S 61%, Al 30%"}, {"frequency_cm-1": 224, "symmetry": "B1 (∥ a)", "relative_intensity": 0, "raman_active": true, "kinetic_energy": "S 66%, Al 34%"}, {"frequency_cm-1": 224, "symmetry": "A1 (∥ c)", "relative_intensity": 0, "raman_active": true, "kinetic_energy": "S 64%, Al 30%"}, {"frequency_cm-1": 228, "symmetry": "A2", "relative_intensity": null, "raman_active": true, "kinetic_energy": "S 71%, Al 28%"}, {"frequency_cm-1": 238, "symmetry": "B2 (∥ b)", "relative_intensity": 8, "raman_active": true, "kinetic_energy": "S 57%, Al 35%"}, {"frequency_cm-1": 249, "symmetry": "A1 (∥ c)", "relative_intensity": 2, "raman_active": true, "kinetic_energy": "S 79%"}, {"frequency_cm-1": 252, "symmetry": "A2", "relative_intensity": null, "raman_active": true, "kinetic_energy": "S 76%, Al 21%"}, {"frequency_cm-1": 254, "symmetry": "B2 (∥ b)", "relative_intensity": 9, "raman_active": true, "kinetic_energy": "S 75%, Ca 23%"}, {"frequency_cm-1": 261, "symmetry": "A1 (∥ c)", "relative_intensity": 11, "raman_active": true, "kinetic_energy": "S 73%, Al 16%"}, {"frequency_cm-1": 312, "symmetry": "B2 (∥ b)", "relative_intensity": 0, "raman_active": true, "kinetic_energy": "S 82%, Al 18%"}, {"frequency_cm-1": 313, "symmetry": "B1 (∥ a)", "relative_intensity": 0, "raman_active": true, "kinetic_energy": "S 80%, Al 20%"}, {"frequency_cm-1": 344, "symmetry": "B1 (∥ a)", "relative_intensity": 0, "raman_active": true, "kinetic_energy": "S 89%"}, {"frequency_cm-1": 347, "symmetry": "B2 (∥ b)", "relative_intensity": 4, "raman_active": true, "kinetic_energy": "S 93%"}, {"frequency_cm-1": 355, "symmetry": "A1 (∥ c)", "relative_intensity": 6, "raman_active": true, "kinetic_energy": "S 87%", "motion": "stretches Al–S"}, {"frequency_cm-1": 365, "symmetry": "A2", "relative_intensity": null, "raman_active": true, "kinetic_energy": "S 86%", "motion": "stretches Al–S"}, {"frequency_cm-1": 397, "symmetry": "B1 (∥ a)", "relative_intensity": 0, "raman_active": true, "kinetic_energy": "Al 52%, S 48%", "motion": "stretches Al–S"}, {"frequency_cm-1": 397, "symmetry": "A2", "relative_intensity": null, "raman_active": true, "kinetic_energy": "S 54%, Al 46%", "motion": "stretches Al–S"}, {"frequency_cm-1": 397, "symmetry": "A1 (∥ c)", "relative_intensity": 78, "raman_active": true, "kinetic_energy": "S 54%, Al 46%", "motion": "stretches Al–S"}, {"frequency_cm-1": 404, "symmetry": "B2 (∥ b)", "relative_intensity": 11, "raman_active": true, "kinetic_energy": "Al 56%, S 44%", "motion": "stretches Al–S"}, {"frequency_cm-1": 412, "symmetry": "A2", "relative_intensity": null, "raman_active": true, "kinetic_energy": "Al 57%, S 43%", "motion": "stretches Al–S"}, {"frequency_cm-1": 415, "symmetry": "A2", "relative_intensity": null, "raman_active": true, "kinetic_energy": "S 61%, Al 39%", "motion": "stretches Al–S"}, {"frequency_cm-1": 417, "symmetry": "A1 (∥ c)", "relative_intensity": 76, "raman_active": true, "kinetic_energy": "Al 51%, S 49%", "motion": "stretches Al–S"}, {"frequency_cm-1": 417, "symmetry": "B2 (∥ b)", "relative_intensity": 94, "raman_active": true, "kinetic_energy": "Al 64%, S 36%", "motion": "stretches Al–S"}, {"frequency_cm-1": 420, "symmetry": "B1 (∥ a)", "relative_intensity": 2, "raman_active": true, "kinetic_energy": "Al 65%, S 35%", "motion": "stretches Al–S"}, {"frequency_cm-1": 422, "symmetry": "A1 (∥ c)", "relative_intensity": 0, "raman_active": true, "kinetic_energy": "Al 55%, S 45%", "motion": "stretches Al–S"}, {"frequency_cm-1": 428, "symmetry": "B1 (∥ a)", "relative_intensity": 39, "raman_active": true, "kinetic_energy": "Al 51%, S 49%", "motion": "stretches Al–S"}, {"frequency_cm-1": 438, "symmetry": "B2 (∥ b)", "relative_intensity": 24, "raman_active": true, "kinetic_energy": "Al 53%, S 47%", "motion": "stretches Al–S"}, {"frequency_cm-1": 448, "symmetry": "B1 (∥ a)", "relative_intensity": 100, "raman_active": true, "kinetic_energy": "S 52%, Al 48%", "motion": "stretches Al–S"}, {"frequency_cm-1": 452, "symmetry": "B2 (∥ b)", "relative_intensity": 9, "raman_active": true, "kinetic_energy": "Al 63%, S 36%", "motion": "stretches Al–S"}, {"frequency_cm-1": 458, "symmetry": "A1 (∥ c)", "relative_intensity": 35, "raman_active": true, "kinetic_energy": "Al 59%, S 40%", "motion": "stretches Al–S"}, {"frequency_cm-1": 463, "symmetry": "A2", "relative_intensity": null, "raman_active": true, "kinetic_energy": "Al 61%, S 39%", "motion": "stretches Al–S"}, {"frequency_cm-1": 470, "symmetry": "A1 (∥ c)", "relative_intensity": 11, "raman_active": true, "kinetic_energy": "Al 62%, S 38%", "motion": "stretches Al–S"}, {"frequency_cm-1": 474, "symmetry": "B1 (∥ a)", "relative_intensity": 11, "raman_active": true, "kinetic_energy": "Al 60%, S 40%", "motion": "stretches Al–S"}, {"frequency_cm-1": 481, "symmetry": "B2 (∥ b)", "relative_intensity": 67, "raman_active": true, "kinetic_energy": "Al 64%, S 35%", "motion": "stretches Al–S"}, {"frequency_cm-1": 484, "symmetry": "A2", "relative_intensity": null, "raman_active": true, "kinetic_energy": "Al 63%, S 37%", "motion": "stretches Al–S"}, {"frequency_cm-1": 488, "symmetry": "A2", "relative_intensity": null, "raman_active": true, "kinetic_energy": "Al 53%, S 46%", "motion": "stretches Al–S"}, {"frequency_cm-1": 493, "symmetry": "A1 (∥ c)", "relative_intensity": 8, "raman_active": true, "kinetic_energy": "Al 65%, S 34%", "motion": "stretches Al–S"}, {"frequency_cm-1": 503, "symmetry": "B1 (∥ a)", "relative_intensity": 72, "raman_active": true, "kinetic_energy": "Al 63%, S 36%", "motion": "stretches Al–S"}, {"frequency_cm-1": 543, "symmetry": "B2 (∥ b)", "relative_intensity": 0, "raman_active": true, "kinetic_energy": "Al 63%, S 37%", "motion": "stretches Al–S"}]}, "ground_state": {"method": "r²SCAN", "program": "dft", "energy_above_hull_meV_per_atom": 53, "magnetic_order": "none"}, "notes_on_the_results": {"notes": ["The second strongest line, at 417 cm⁻¹, is 94% as strong as the strongest, so a small error could make them change places.", "The Born charges, as means over directions and each element's atoms, are 2.43 for Ca, 2.51 for Al and −1.78 for S. A line's dipole needn't follow from the mean Born charges, since their principal values run from 1.92 to 2.78 for Ca and from −2.62 to −1.02 for S."]}, "run_times": {"this_property": ["r²SCAN DFPT Γ-point phonons, permittivity and Born charges with their ground state (24 atoms, 18 k-points, further k-points of its own for the field's response): 76 s on 16 vCPUs (AMD EPYC)."]}}